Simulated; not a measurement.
{"material": "R-3m AgScO₂(0001) on P-6c2 BaTiSi₃O₉(0001)", "family": "junctions of semiconductors and insulators", "design": {"substrate": "BaTiSi3O9", "film": "AgScO2", "fit": 1}, "method": "One abrupt interface between two stoichiometric slabs in vacuum, at 0 K, with the film strained to the substrate. Indices are on the axes of each space group's standard setting. Each crystal was relaxed beforehand in r²SCAN+rVV10 in VASP. The learned potential PET-MAD ranked its faces and endings, and with D3 chose the arrangement, and but for magnetic metals and some other magnets set the film's thinning and inner displacements and each slab's far face, which DFT holds as they are. r²SCAN+rVV10 in our DFT code (PAW, 480 eV, dipole correction) relaxed up to 6 Å on each side of the interface, and the same atoms of each slab alone, for up to three pairs of endings. The values are those of the pair with the highest work of separation less the cost of its two cuts, which is the potential's less what the bare slabs gain in DFT. Band edges are those of the unstrained bulk crystals in HSE06, plus any spin–orbit shift from r²SCAN in VASP, lined up by the atoms' potentials in each slab's middle, and followed to the interface along any field there.", "check_against_measurements": {"summary": "The valence offsets were compared with published measurements on 103 pairs, whatever face was measured, and the conduction offsets on 40, many of them derived from measured gaps. They were 0.91 and 0.93 eV off (root mean square). Half of the valence offsets were within 0.38 eV, but 19 missed by over 1 eV, and the worst by 3.9 eV. Sorted afterwards, those with a face that is said to be made neutral by a partly filled plane, or with a warning of a field, did no better than predicting no change, and those with a gap of over 6 eV were about 1.2 eV off. The work and the dipole are unchecked. About a fifth of the library was added after this comparison: most of its magnets, ordered alloys and semimetals, every crystal of over 24 atoms, and those with Pr, Nd or a noble gas.", "properties": {"valence offset": {"bar": "missed, with a mean error in a change of 0.92 eV, against a bar of 0.35 and 1.76 for predicting no change", "least_change_taken_as_resolved": "0.95 eV"}, "conduction offset": {"bar": "missed, with a mean error in a change of 0.70 eV, against a bar of 0.35 and 1.42 for predicting no change", "least_change_taken_as_resolved": "0.95 eV"}}}, "known_limit": "Our DFT code often warns that a k-mesh, which is shifted off Γ, lacks the crystal's symmetry. For 107 bulk crystals with that warning, the HSE06 gaps were within 0.1 eV of VASP's. Its effect on the slabs is untested.", "warnings": ["Only those faces of BaTiSi₃O₉ that have small cells were tried, so it may have one of lower energy.", "Nothing tests how far the two crystals would react in time, or whether this interface could be grown. Other faces, endings or oxygen contents can give very different values."], "caution": "Some of these results are doubtful; see the notes after them.", "substrate": {"formula": "BaTiSi3O9", "space_group": "P-6c2", "lattice_lengths_A": [6.63, 6.63, 9.784], "face": "(0001)", "cells_in_the_ending": 2, "outer_planes_before_relaxing": "O₃, Ba₂Ti₂ at 1.1 Å, O₆ at 2.2 Å", "on_the_relaxed_bare_face": "each element's outermost atom lies at a depth of 0.0 Å for O, 1.2 Å for Ba, 1.2 Å for Ti and 3.7 Å for Si", "hse06_gap_eV": 5.07, "r2scan_rvv10_gap_without_spin_orbit_coupling_eV": 3.72, "spin_orbit_coupling_included": true, "bare_ionisation_energy_eV": 8.19, "bare_electron_affinity_eV": 3.12}, "film": {"formula": "AgScO2", "space_group": "R-3m", "lattice_lengths_A": [3.199, 3.199, 18.572], "face": "(0001)", "cells_in_the_ending": 2, "outer_planes_before_relaxing": "Ag, O₂ at 2.1 Å", "on_the_relaxed_bare_face": "each element's outermost atom lies at a depth of 0.0 Å for Ag, 1.3 Å for O and 2.3 Å for Sc", "note": "The lattice lengths are the unstrained crystal's, and the bare levels the strained film's.", "hse06_gap_eV": 3.52, "r2scan_rvv10_gap_without_spin_orbit_coupling_eV": 2.52, "spin_orbit_coupling_included": true, "bare_ionisation_energy_eV": 4.83, "bare_electron_affinity_eV": 1.31}, "fit": "8 cells of AgScO₂(0001) on 2 of BaTiSi₃O₉(0001), with [1-210] along [11-20], in 76.1 Å² and 208 atoms; the film is strained by +3.6% and +3.6% in the plane and −1.5% along its normal", "values": {"valence_offset_eV": 1.89, "conduction_offset_eV": 0.34, "work_of_separation_J_per_m2": 1.14, "shortest_distance_across_A": 2.03, "interface_dipole_eV": -1.47, "alignment": "staggered (type II), with the lower conduction edge in BaTiSi₃O₉ and the higher valence edge in AgScO₂"}, "standard_errors": {}, "definitions": {"valence_offset_eV": "The film's valence edge less the substrate's.", "conduction_offset_eV": "The film's conduction edge less the substrate's.", "work_of_separation_J_per_m2": "The energy to part the interface into two relaxed slabs, with the film still strained.", "shortest_distance_across_A": "The shortest distance between an atom of the substrate and one of the film.", "interface_dipole_eV": "How far joining raises the film's levels against the substrate's, from where a common vacuum level puts them."}, "search": ["the learned potential PET-MAD, with D3's dispersion, relaxed 64 placings of 2 pairs of endings, and has a work of separation of 1.15 J/m² for this one", "BaTiSi₃O₉(0001) is made neutral by a partly filled outer plane, and ends, before relaxing and in 2 cells of its face, in O₃, Ba₂Ti₂ at 1.1 Å, O₆ at 2.2 Å", "AgScO₂(0001) is made neutral by a partly filled outer plane, and ends, before relaxing and in 2 cells of its face, in Ag, O₂ at 2.1 Å"], "other_endings": ["in the same DFT with BaTiSi₃O₉ ending in O₃, Si₆O₆ at 1.3 Å, O₆ at 2.7 Å, which ranks 0.32 J/m² behind: valence offset +2.71 eV, conduction offset +1.17 eV, dipole −0.73 eV and work of separation 0.82 J/m², with a bare ionisation energy of 8.27 eV for BaTiSi₃O₉ and Ag–O nearest across (its joined cell's furthest atom, of Ag, moved 1.87 Å; less sure, for a rearranged joined cell and a rearranged bare slab)"], "bonding": "shortest distance across 2.03 Å (Ag–O, the film's atom first); contacts within 1.17 times their covalent radii and 0.7 Å of both atoms' shortest: Ag–O 5.3 per nm² at 2.03–2.23 Å, O–Ba 3.9 per nm² at 2.59–2.95 Å", "structure": {"cell_A": [[6.63, 0.0, 0.0], [0.0, 11.484, 0.0], [0.0, 0.0, 51.2]], "symbols": "O O O Si Si Si O O O Si Si Si O O O O O O O O O Ba Ti Ba Ti O O O O O O Si Si Si O O O Si Si Si O O O O O O O O O Ba Ti Ba Ti O O O O O O Si Si Si O O O Si Si Si O O O O O O O O O Ba Ti Ba Ti O O O O O O Si Si Si O O O Si Si Si O O O O O O O O O Ba Ti Ba Ti O O O Ag O O Sc Sc O O Ag Ag O O Sc Sc O O Ag Ag O O Sc Sc O O Ag Ag O O Sc Sc O O Ag Ag O O Sc Sc O O Ag Ag O O Sc Sc O O Ag Ag O O Sc Sc O O Ag Ag O O Sc Sc O O Ag Ag O O Sc Sc O O Ag Ag O O Sc Sc O O Ag Ag O O Sc Sc O O Ag Ag O O Sc Sc O O Ag", "substrate_atoms": 112, "positions_from_the_learned_potential_A": [[3.55, 8.34, 6.84], [2.04, 10.37, 6.88], [0.81, 4.38, 6.91], [4.44, 2.27, 7.83], [2.49, 0.22, 7.64], [1.74, 3.24, 7.66], [4.03, 0.84, 7.27], [1.56, 1.62, 7.34], [3.43, 3.44, 7.38], [1.84, 8.67, 7.38], [0.22, 5.85, 7.63], [5.13, 8.36, 7.43], [1.5, 6.85, 7.5], [5.47, 6.7, 7.25], [0.05, 8.93, 7.1], [2.11, 8.74, 9.0], [4.83, 9.12, 8.91], [2.57, 11.39, 9.22], [5.65, 2.46, 8.78], [1.71, 3.6, 9.21], [6.26, 5.26, 9.04], [0.01, 11.22, 10.03], [3.32, 9.61, 10.1], [3.45, 5.97, 9.65], [0.07, 3.87, 10.25], [4.02, 8.14, 11.22], [1.76, 9.71, 11.3], [4.24, 10.91, 11.22], [0.67, 2.36, 11.25], [5.02, 3.9, 11.18], [0.94, 5.13, 11.28], [1.63, 2.31, 12.56], [3.81, 0.25, 12.56], [4.51, 3.18, 12.56], [2.27, 0.8, 12.56], [4.81, 1.57, 12.56], [2.87, 3.38, 12.56], [4.94, 8.06, 12.56], [0.5, 5.99, 12.56], [1.19, 8.92, 12.56], [5.58, 6.54, 12.56], [1.49, 7.31, 12.56], [6.19, 9.12, 12.56], [1.71, 9.63, 13.9], [4.17, 10.93, 13.9], [4.06, 8.15, 13.9], [5.03, 3.89, 13.9], [0.86, 5.18, 13.9], [0.75, 2.41, 13.9], [0.0, 0.0, 15.0], [3.32, 9.57, 15.0], [3.32, 5.74, 15.0], [6.63, 3.83, 15.0], [4.92, 9.63, 16.11], [2.46, 10.93, 16.11], [2.57, 8.15, 16.11], [1.6, 3.89, 16.11], [5.77, 5.18, 16.11], [5.88, 2.41, 16.11], [5.0, 2.31, 17.45], [2.82, 0.25, 17.45], [2.12, 3.18, 17.45], [4.36, 0.8, 17.45], [1.82, 1.57, 17.45], [3.76, 3.38, 17.45], [1.69, 8.06, 17.45], [6.13, 5.99, 17.45], [5.44, 8.92, 17.45], [1.05, 6.54, 17.45], [5.14, 7.31, 17.45], [0.44, 9.12, 17.45], [2.57, 8.15, 18.79], [4.92, 9.63, 18.79], [2.46, 10.93, 18.79], [5.88, 2.41, 18.79], [1.6, 3.89, 18.79], [5.77, 5.18, 18.79], [0.0, 0.0, 19.89], [3.32, 9.57, 19.89], [3.32, 5.74, 19.89], [6.63, 3.83, 19.89], [4.08, 8.09, 21.05], [1.79, 9.63, 21.11], [4.21, 10.83, 21.04], [0.71, 2.37, 20.9], [5.09, 4.04, 21.06], [0.88, 5.18, 21.06], [1.59, 2.33, 22.24], [3.82, 0.34, 22.22], [4.45, 3.17, 22.23], [2.28, 0.83, 22.22], [4.81, 1.6, 22.03], [2.84, 3.39, 22.11], [5.01, 8.0, 22.33], [0.57, 5.95, 22.43], [1.2, 8.9, 22.4], [5.64, 6.5, 22.48], [1.53, 7.3, 22.44], [6.21, 9.09, 22.32], [1.68, 9.54, 23.83], [4.16, 11.19, 23.69], [4.19, 8.2, 23.76], [4.78, 3.65, 23.74], [0.96, 5.16, 23.78], [0.74, 2.55, 23.55], [5.9, 0.29, 26.7], [3.4, 9.73, 24.42], [3.41, 5.68, 24.8], [6.41, 3.81, 24.7], [3.72, 9.98, 26.14], [5.66, 5.23, 25.63], [6.59, 2.63, 26.03], [5.96, 1.84, 44.36], [4.4, 0.93, 42.98], [2.72, 9.53, 43.07], [2.76, 11.47, 42.08], [6.02, 11.44, 41.96], [6.07, 1.9, 41.04], [4.37, 10.48, 41.05], [4.39, 10.5, 38.99], [6.05, 1.89, 38.99], [4.39, 10.5, 36.93], [6.05, 1.89, 36.93], [2.73, 9.54, 35.94], [4.39, 0.93, 35.94], [6.05, 11.46, 34.96], [2.73, 11.46, 34.96], [2.73, 11.46, 32.89], [6.05, 11.46, 32.89], [2.72, 0.02, 30.84], [6.06, 0.0, 30.85], [6.03, 1.95, 29.89], [4.39, 10.49, 29.92], [4.44, 0.89, 28.79], [1.06, 0.86, 28.73], [2.55, 11.36, 27.41], [0.99, 10.45, 44.36], [6.06, 9.54, 42.98], [4.38, 6.66, 43.07], [4.42, 8.6, 42.08], [1.05, 8.57, 41.96], [1.1, 10.51, 41.04], [6.03, 7.61, 41.05], [6.05, 7.63, 38.99], [1.07, 10.5, 38.99], [6.05, 7.63, 36.93], [1.07, 10.5, 36.93], [4.39, 6.67, 35.94], [6.05, 9.54, 35.94], [1.07, 8.59, 34.96], [4.39, 8.59, 34.96], [4.39, 8.59, 32.89], [1.07, 8.59, 32.89], [4.4, 8.58, 30.85], [1.05, 8.58, 30.85], [1.05, 10.46, 29.89], [6.05, 7.66, 29.86], [6.02, 9.62, 28.85], [2.73, 9.54, 28.96], [4.36, 8.28, 27.35], [2.65, 7.58, 44.36], [1.09, 6.67, 42.98], [6.04, 3.79, 43.07], [6.08, 5.73, 42.08], [2.71, 5.7, 41.96], [2.76, 7.64, 41.04], [1.05, 4.74, 41.05], [1.07, 4.76, 38.99], [2.73, 7.63, 38.99], [1.07, 4.76, 36.93], [2.73, 7.63, 36.93], [6.05, 3.8, 35.94], [1.07, 6.67, 35.94], [2.73, 5.72, 34.96], [6.05, 5.72, 34.96], [6.05, 5.71, 32.89], [2.73, 5.71, 32.89], [6.02, 5.75, 30.84], [2.75, 5.72, 30.84], [2.71, 7.64, 29.85], [1.06, 4.77, 29.93], [1.06, 6.68, 28.9], [4.39, 6.71, 28.82], [0.07, 5.99, 27.2], [4.31, 4.71, 44.36], [2.74, 3.8, 42.98], [1.06, 0.92, 43.07], [1.1, 2.85, 42.08], [4.36, 2.83, 41.96], [4.41, 4.77, 41.04], [2.71, 1.87, 41.05], [2.73, 1.89, 38.99], [4.39, 4.76, 38.99], [2.73, 1.89, 36.93], [4.39, 4.76, 36.93], [1.07, 0.93, 35.94], [2.73, 3.8, 35.94], [4.39, 2.84, 34.96], [1.07, 2.84, 34.96], [1.07, 2.84, 32.89], [4.39, 2.84, 32.89], [1.11, 2.79, 30.84], [4.37, 2.83, 30.83], [4.41, 4.77, 29.74], [2.77, 1.89, 29.84], [2.73, 3.8, 28.85], [6.07, 3.81, 28.98], [1.45, 3.29, 27.29]], "relaxed_positions_A": [[3.55, 8.34, 6.84], [2.04, 10.37, 6.88], [0.81, 4.38, 6.91], [4.44, 2.27, 7.83], [2.49, 0.22, 7.64], [1.74, 3.24, 7.66], [4.03, 0.84, 7.27], [1.56, 1.62, 7.34], [3.43, 3.44, 7.38], [1.84, 8.67, 7.38], [0.22, 5.85, 7.63], [5.13, 8.36, 7.43], [1.5, 6.85, 7.5], [5.47, 6.7, 7.25], [0.05, 8.93, 7.1], [2.11, 8.74, 9.0], [4.83, 9.12, 8.91], [2.57, 11.39, 9.22], [5.65, 2.46, 8.78], [1.71, 3.6, 9.21], [6.26, 5.26, 9.04], [0.01, 11.22, 10.03], [3.32, 9.61, 10.1], [3.45, 5.97, 9.65], [0.07, 3.87, 10.25], [4.02, 8.14, 11.22], [1.76, 9.71, 11.3], [4.24, 10.91, 11.22], [0.67, 2.36, 11.25], [5.02, 3.9, 11.18], [0.94, 5.13, 11.28], [1.63, 2.31, 12.56], [3.81, 0.25, 12.56], [4.51, 3.18, 12.56], [2.27, 0.8, 12.56], [4.81, 1.57, 12.56], [2.87, 3.38, 12.56], [4.94, 8.06, 12.56], [0.5, 5.99, 12.56], [1.19, 8.92, 12.56], [5.58, 6.54, 12.56], [1.49, 7.31, 12.56], [6.19, 9.12, 12.56], [1.71, 9.63, 13.9], [4.17, 10.93, 13.9], [4.06, 8.15, 13.9], [5.03, 3.89, 13.9], [0.86, 5.18, 13.9], [0.75, 2.41, 13.9], [0.0, 0.0, 15.0], [3.32, 9.57, 15.0], [3.32, 5.74, 15.0], [6.63, 3.83, 15.0], [4.92, 9.63, 16.11], [2.46, 10.93, 16.11], [2.57, 8.15, 16.11], [1.6, 3.89, 16.11], [5.77, 5.18, 16.11], [5.88, 2.41, 16.11], [5.0, 2.31, 17.45], [2.82, 0.25, 17.45], [2.12, 3.18, 17.45], [4.36, 0.8, 17.45], [1.82, 1.57, 17.45], [3.76, 3.38, 17.45], [1.69, 8.06, 17.45], [6.13, 5.99, 17.45], [5.44, 8.92, 17.45], [1.05, 6.54, 17.45], [5.14, 7.31, 17.45], [0.44, 9.12, 17.45], [2.57, 8.15, 18.79], [4.92, 9.63, 18.79], [2.46, 10.93, 18.79], [5.88, 2.41, 18.79], [1.6, 3.89, 18.79], [5.77, 5.18, 18.79], [0.0, 0.0, 19.89], [3.32, 9.57, 19.89], [3.32, 5.74, 19.89], [6.63, 3.83, 19.89], [4.07, 8.1, 21.04], [1.78, 9.65, 21.09], [4.21, 10.87, 20.99], [0.71, 2.36, 20.88], [5.09, 4.03, 21.05], [0.89, 5.17, 21.04], [1.59, 2.33, 22.23], [3.83, 0.35, 22.2], [4.44, 3.19, 22.24], [2.28, 0.83, 22.22], [4.82, 1.62, 22.06], [2.84, 3.39, 22.08], [5.01, 7.99, 22.33], [0.59, 5.95, 22.41], [1.19, 8.9, 22.38], [5.65, 6.49, 22.44], [1.54, 7.31, 22.38], [6.21, 9.08, 22.3], [1.69, 9.54, 23.8], [4.17, 11.13, 23.64], [4.19, 8.17, 23.75], [4.77, 3.7, 23.74], [1.0, 5.18, 23.76], [0.73, 2.56, 23.53], [5.87, 0.27, 26.78], [3.4, 9.71, 24.42], [3.4, 5.69, 24.92], [6.42, 3.83, 24.69], [3.7, 10.0, 26.13], [5.7, 5.28, 25.59], [6.55, 2.65, 26.02], [5.93, 1.87, 44.37], [4.37, 0.96, 42.99], [2.68, 9.56, 43.09], [2.72, 11.5, 42.1], [5.99, 11.47, 41.98], [6.04, 1.93, 41.06], [4.33, 10.51, 41.07], [4.35, 10.53, 39.01], [6.01, 1.92, 39.01], [4.35, 10.53, 36.95], [6.01, 1.92, 36.95], [2.7, 9.57, 35.96], [4.35, 0.96, 35.96], [6.01, 11.49, 34.97], [2.7, 11.49, 34.97], [2.69, 11.49, 32.91], [6.01, 11.49, 32.91], [2.68, 0.04, 30.85], [6.02, 0.03, 30.86], [6.0, 1.98, 29.91], [4.35, 10.51, 29.95], [4.39, 0.91, 28.81], [1.01, 0.89, 28.73], [2.53, 11.4, 27.42], [0.95, 10.48, 44.37], [6.02, 9.57, 42.99], [4.34, 6.69, 43.09], [4.38, 8.63, 42.1], [1.01, 8.6, 41.98], [1.06, 10.54, 41.06], [5.99, 7.64, 41.07], [6.01, 7.66, 39.01], [1.04, 10.53, 39.01], [6.01, 7.66, 36.95], [1.04, 10.53, 36.95], [4.35, 6.7, 35.96], [6.01, 9.57, 35.96], [1.04, 8.62, 34.97], [4.35, 8.62, 34.97], [4.35, 8.61, 32.91], [1.04, 8.61, 32.91], [4.36, 8.59, 30.86], [1.01, 8.6, 30.86], [1.01, 10.49, 29.91], [6.01, 7.68, 29.87], [5.97, 9.65, 28.85], [2.7, 9.57, 28.97], [4.27, 8.31, 27.36], [2.61, 7.61, 44.37], [1.05, 6.7, 42.99], [6.0, 3.82, 43.09], [6.04, 5.75, 42.1], [2.67, 5.73, 41.98], [2.72, 7.67, 41.06], [1.02, 4.77, 41.07], [1.04, 4.79, 39.01], [2.69, 7.66, 39.01], [1.04, 4.79, 36.95], [2.7, 7.66, 36.95], [6.01, 3.83, 35.96], [1.04, 6.7, 35.96], [2.7, 5.74, 34.97], [6.01, 5.74, 34.97], [6.01, 5.74, 32.91], [2.69, 5.74, 32.91], [5.98, 5.78, 30.85], [2.72, 5.74, 30.85], [2.67, 7.65, 29.87], [1.02, 4.79, 29.95], [1.03, 6.7, 28.9], [4.35, 6.73, 28.81], [0.1, 6.04, 27.16], [4.27, 4.74, 44.37], [2.71, 3.83, 42.99], [1.03, 0.95, 43.09], [1.07, 2.88, 42.1], [4.33, 2.85, 41.98], [4.38, 4.8, 41.06], [2.67, 1.9, 41.07], [2.69, 1.92, 39.01], [4.35, 4.79, 39.01], [2.7, 1.92, 36.95], [4.35, 4.79, 36.95], [1.04, 0.96, 35.96], [2.7, 3.83, 35.96], [4.35, 2.87, 34.97], [1.04, 2.87, 34.97], [1.04, 2.87, 32.91], [4.35, 2.87, 32.91], [1.08, 2.82, 30.85], [4.33, 2.86, 30.83], [4.38, 4.79, 29.75], [2.73, 1.91, 29.86], [2.69, 3.82, 28.85], [6.04, 3.83, 28.98], [1.41, 3.29, 27.29]], "largest_force_eV_per_A": 0.052}, "notes_on_the_results": {"warnings": ["BaTiSi₃O₉'s bare levels, and so the dipole, are those of its partly filled plane, and may be far from a real surface's. So may the line-up, where the crystals hardly bond.", "In the slab of AgScO₂, the elements' potentials have shifted from the bulk's by amounts that differ by 0.50 eV, and their mean places its edges.", "AgScO₂'s bare levels, and so the dipole, are those of its partly filled plane, and may be far from a real surface's. So may the line-up, where the crystals hardly bond.", "The joined cell has rearranged, moving an atom of O in BaTiSi₃O₉ by 2.2 Å and an atom of Ag in AgScO₂ by 2.2 Å, and another search could end elsewhere.", "The crystals have begun to react or mix, and the values include that. These atoms have lost at least half of their shortest bonds to their own crystal, and are bonded to the other: 1 Ba of BaTiSi₃O₉ (from O to O).", "Alone, the slab of BaTiSi₃O₉ has rearranged, moving an atom of O by 1.7 Å, much as in the joined cell. Its bare levels are that slab's, and the work is measured against it.", "Alone, the slab of AgScO₂ has rearranged, moving an atom of Ag by 1.9 Å, much as in the joined cell. Its bare levels are that slab's, and the work is measured against it."]}, "run_times": ["structure search with the learned potential PET-MAD and D3 (208 atoms): 926 s on 16 vCPUs (AMD EPYC).", "r²SCAN+rVV10 potentials and edges of a bulk crystal in our DFT code, 2 runs (4 to 28 atoms): 5 to 8 s each on 16 vCPUs (AMD EPYC).", "HSE06 band edges of a bulk crystal in our DFT code (28 atoms): 24 s on 60 vCPUs (Intel Xeon).", "HSE06 band edges of a bulk crystal in our DFT code (4 atoms): 9 s on 16 vCPUs (AMD EPYC).", "r²SCAN+rVV10 relaxation of a slab in our DFT code, 5 runs (96 to 208 atoms): 115 to 1,668 s each on 16 vCPUs (AMD EPYC, Intel Xeon).", "r²SCAN+rVV10 single point of a slab in our DFT code, 5 runs (96 to 208 atoms): 63 to 275 s each on 16 vCPUs (AMD EPYC, Intel Xeon)."]}